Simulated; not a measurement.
{"material": "Pnma MoGe₂(001) on P2₁/m Zn₃Mo₂O₉(001)", "family": "metals on semiconductors and insulators", "design": {"substrate": "Zn3Mo2O9", "film": "MoGe2", "fit": 1}, "method": "One abrupt interface between two stoichiometric slabs in vacuum, at 0 K, with the film strained to the substrate. Indices are on the axes of each space group's standard setting. Each crystal was relaxed beforehand in r²SCAN+rVV10 in VASP. The learned potential PET-MAD ranked its faces and endings, and with D3 chose the arrangement, and but for magnetic metals and some other magnets set the film's thinning and inner displacements and each slab's far face, which DFT holds as they are. r²SCAN+rVV10 in our DFT code (PAW, 480 eV, dipole correction) relaxed up to 6 Å on each side of the interface, and the same atoms of each slab alone, for up to three pairs of endings. The values are those of the pair with the highest work of separation less the cost of its two cuts, which is the potential's less what the bare slabs gain in DFT. Band edges are those of the unstrained bulk crystals in HSE06, plus any spin–orbit shift from r²SCAN in VASP, lined up by the atoms' potentials in each slab's middle, and followed to the interface along any field there.", "check_against_measurements": {"summary": "The barriers were compared with published measurements on 249 pairs, whatever face was measured and with a pair's two barriers related by its measured gap, and were 0.45 eV off for electrons and 0.53 for holes (root mean square), with the largest misses on wide gaps. Their differences between two substrates under one metal beat predicting none, though for electrons only narrowly without the gaps of over 5 eV, but those between two metals on one substrate didn't: they were 0.44 eV off against 0.38, though 70% of those measured at 0.2 eV or more had the right sign. The works were compared with those of 62 pairs, mostly from liquid drops on ceramics or glass and then raised by 28% (the median by which the solid metals' calculated surface energies exceed their liquids' measured surface tensions), and were 0.76 J/m² too high on average, most of all on nitrides, SiC and diamond, and their differences were worse than predicting none (1.04 against 0.54 J/m²). The dipole is unchecked. Where two metals' barriers were calculated to differ by 0.65 eV or more, the measured difference was typically a third of that, so a ranking of metals is the calculation's, and may not hold in real contacts. The 25 electron barriers that were calculated at 0.6 eV or less, with 1.5 eV or more for holes, were 0.5 eV too low on average. About a fifth of the library was added after this comparison: most of its magnets, ordered alloys and semimetals, every crystal of over 24 atoms, and those with Pr, Nd or a noble gas. Eleven electron barriers with those metals, seven of them Cr's, were then 0.77 eV off, or 0.43 without Cr on BN, which was 2.2 eV too low. Three more were stopped unfinished.", "properties": {"electron barrier": {"bar": "missed, with an error in a change of substrate of 0.63 eV, against a bar of 0.40 and 1.31 for predicting no change", "least_change_taken_as_resolved": "0.65 eV"}, "hole barrier": {"bar": "missed, with an error in a change of substrate of 0.80 eV, against a bar of 0.40 and 1.71 for predicting no change", "least_change_taken_as_resolved": "0.8 eV"}}, "failed": {"a barrier's change between two metals on one substrate": "an error of 0.44 eV, against a bar of 0.40 and 0.38 for predicting no change", "work of separation": "an error in a change of 1.04 J/m², against a bar of 0.45 and 0.54 for predicting no change"}}, "known_limit": "Against measurements of liquid metals on crystals with a gap, this method's works of separation did worse than predicting no change. They are those of ideal, clean faces, and can be many times the measured ones, above all on diamond, SiC and nitrides.", "warnings": ["Only those faces of Zn₃Mo₂O₉ that have small cells were tried, so it may have one of lower energy.", "Nothing tests how far the two crystals would react in time, or whether this interface could be grown. Other faces, endings or oxygen contents can give very different values."], "caution": "Some of these results are doubtful; see the notes after them.", "substrate": {"formula": "Zn3Mo2O9", "space_group": "P2_1/m", "lattice_lengths_A": [7.721, 7.091, 8.348], "face": "(001)", "cells_in_the_ending": 1, "outer_planes_before_relaxing": "O, Zn₂O₄ at 0.4 Å, Mo₂O at 0.9 Å, O₂ at 2.4 Å", "on_the_relaxed_bare_face": "each element's outermost atom lies at a depth of 0.0 Å for O, 0.7 Å for Zn and 0.8 Å for Mo", "hse06_gap_eV": 4.4, "r2scan_rvv10_gap_without_spin_orbit_coupling_eV": 3.17, "spin_orbit_coupling_included": true, "bare_ionisation_energy_eV": 7.53, "bare_electron_affinity_eV": 3.13}, "film": {"formula": "MoGe2", "space_group": "Pnma", "lattice_lengths_A": [6.334, 3.451, 8.56], "face": "(001)", "cells_in_the_ending": 1, "outer_planes_before_relaxing": "Ge, Mo at 0.3 Å, Mo at 1.7 Å, Ge at 2.0 Å", "on_the_relaxed_bare_face": "each element's outermost atom lies at a depth of 0.0 Å for Ge and 0.3 Å for Mo", "note": "The lattice lengths are the unstrained crystal's, and the bare levels the strained film's.", "bare_work_function_eV": 4.27}, "fit": "5 cells of MoGe₂(001) on 2 of Zn₃Mo₂O₉(001), with [1-10] along [010], in 109.5 Å² and 258 atoms; the film is strained by +4.0% and −3.7% in the plane and +0.3% along its normal", "values": {"electron_barrier_eV": 1.26, "hole_barrier_eV": 3.14, "work_of_separation_J_per_m2": 1.15, "shortest_distance_across_A": 1.91, "interface_dipole_eV": -0.12}, "standard_errors": {}, "definitions": {"electron_barrier_eV": "The substrate's conduction edge less the Fermi level.", "hole_barrier_eV": "The Fermi level less the substrate's valence edge.", "work_of_separation_J_per_m2": "The energy to part the interface into two relaxed slabs, with the film still strained.", "shortest_distance_across_A": "The shortest distance between an atom of the substrate and one of the film.", "interface_dipole_eV": "How far joining raises the film's levels against the substrate's, from where a common vacuum level puts them."}, "search": ["the learned potential PET-MAD, with D3's dispersion, relaxed 96 placings of 6 pairs of endings, and has a work of separation of 1.27 J/m² for this one", "Zn₃Mo₂O₉ ends, before relaxing and in one cell of its face, in O, Zn₂O₄ at 0.4 Å, Mo₂O at 0.9 Å, O₂ at 2.4 Å", "MoGe₂ ends, before relaxing and in one cell of its face, in Ge, Mo at 0.3 Å, Mo at 1.7 Å, Ge at 2.0 Å"], "other_endings": ["in the same DFT with Zn₃Mo₂O₉ ending in O₂, Mo₂O at 1.9 Å, Zn₂O₄ at 2.4 Å, O at 2.8 Å (the cut goes through a plane of O₃, and leaves it partly filled, with O₂), which ranks 0.22 J/m² behind: electron barrier 1.24 eV, hole barrier 3.17 eV, dipole −1.49 eV and work of separation 0.90 J/m², with a bare ionisation energy of 8.92 eV for Zn₃Mo₂O₉ and Mo–O nearest across (its joined cell's furthest atom, of O, moved 1.82 Å; less sure, for a rearranged joined cell)", "in the same DFT with Zn₃Mo₂O₉ ending in Zn₂O₂, O at 1.2 Å, Zn₂O₄ at 1.6 Å, Mo₂O at 2.1 Å, which ranks 0.22 J/m² behind: electron barrier 1.06 eV, hole barrier 3.34 eV, dipole +0.31 eV and work of separation 0.93 J/m², with a bare ionisation energy of 7.30 eV for Zn₃Mo₂O₉ and Ge–O nearest across (its joined cell's furthest atom, of Ge, moved 1.19 Å)"], "bonding": "shortest distance across 1.91 Å (Ge–O, the film's atom first); contacts within 1.17 times their covalent radii and 0.7 Å of both atoms' shortest: Ge–O 1.8 per nm² at 1.91–2.04 Å, Mo–O 5.5 per nm² at 2.06–2.43 Å, Ge–Zn 2.7 per nm² at 2.47–2.55 Å, Mo–Zn 3.7 per nm² at 2.66–2.80 Å", "structure": {"cell_A": [[7.091, 0.0, 0.0], [0.0, 15.443, 0.0], [0.0, 0.0, 48.0]], "symbols": "O Zn Zn O O O O Zn O O Zn O Mo Mo O O O O Mo Mo O Zn O O Zn O O O O Zn Zn O O O O Zn O O Zn O Mo Mo O O O O Mo Mo O Zn O O Zn O O O O Zn Zn O O O O Zn O O Zn O Mo Mo O O O O Mo Mo O Zn O O Zn O O O O Zn Zn O O O O Zn O O Zn O Mo Mo O O O O Mo Mo O Zn O O Zn O O O O Zn Zn O O O O Zn O O Zn O Mo Mo O O O O Mo Mo O Zn O O Zn O O O O Zn Zn O O O O Zn O O Zn O Mo Mo O O O O Mo Mo O Zn O O Zn O O O Ge Ge Ge Mo Mo Ge Ge Ge Ge Mo Mo Ge Ge Ge Ge Mo Mo Ge Ge Ge Ge Mo Mo Ge Ge Ge Ge Mo Mo Ge Ge Ge Ge Mo Mo Ge Ge Ge Ge Mo Mo Ge Ge Ge Ge Mo Mo Ge Ge Ge Ge Mo Mo Ge Ge Ge Ge Mo Mo Ge Ge Ge Ge Mo Mo Ge Ge Ge Ge Mo Mo Ge Ge Ge Ge Mo Mo Ge Ge Ge Ge Mo Mo Ge Ge Ge Ge Mo Mo Ge", "substrate_atoms": 168, "positions_from_the_learned_potential_A": [[5.32, 3.38, 6.72], [3.54, 3.96, 6.88], [7.09, 3.96, 6.88], [1.77, 4.56, 6.8], [5.31, 0.16, 7.85], [0.33, 2.29, 8.15], [3.21, 2.29, 8.16], [5.32, 2.07, 8.15], [6.76, 5.46, 8.36], [3.87, 5.46, 8.37], [1.77, 5.65, 8.4], [1.77, 7.57, 8.56], [5.32, 6.41, 8.79], [1.77, 1.56, 8.9], [5.32, 2.2, 10.12], [1.77, 5.05, 10.28], [5.32, 6.8, 10.5], [1.77, 1.8, 10.63], [5.32, 2.43, 11.86], [1.77, 5.43, 11.99], [5.32, 4.16, 12.15], [5.32, 6.09, 12.32], [0.34, 6.39, 12.43], [3.21, 6.39, 12.43], [1.77, 1.99, 12.56], [6.75, 1.67, 12.6], [3.89, 1.67, 12.6], [1.77, 3.92, 12.9], [5.32, 7.02, 14.03], [3.55, 0.07, 14.08], [0.0, 0.07, 14.08], [1.77, 0.83, 14.13], [5.32, 3.94, 15.26], [0.34, 6.18, 15.56], [3.2, 6.18, 15.56], [5.32, 5.86, 15.6], [6.75, 1.47, 15.73], [3.89, 1.47, 15.73], [1.77, 1.77, 15.84], [1.77, 3.69, 16.01], [5.32, 2.43, 16.17], [1.77, 5.43, 16.3], [5.32, 6.0, 17.54], [1.77, 1.16, 17.69], [5.32, 2.8, 17.88], [1.77, 5.68, 18.04], [5.32, 6.25, 19.27], [1.77, 1.53, 19.41], [5.32, 0.27, 19.57], [5.32, 2.19, 19.74], [0.34, 2.49, 19.85], [3.21, 2.49, 19.85], [1.77, 5.82, 19.98], [6.75, 5.5, 20.02], [3.89, 5.5, 20.02], [1.77, 0.02, 20.32], [5.32, 3.13, 21.45], [3.55, 3.89, 21.5], [0.0, 3.89, 21.5], [1.77, 4.66, 21.54], [5.32, 0.04, 22.68], [0.22, 2.35, 23.18], [3.09, 2.21, 22.76], [5.26, 1.95, 22.97], [6.79, 5.36, 22.96], [3.96, 5.29, 23.29], [1.84, 5.64, 23.21], [1.9, 7.5, 23.71], [5.42, 6.25, 23.59], [1.73, 1.56, 23.69], [4.82, 2.09, 24.89], [1.68, 4.64, 24.92], [5.83, 6.46, 25.3], [2.07, 1.77, 25.4], [5.28, 1.78, 26.55], [2.1, 4.91, 26.6], [5.64, 3.43, 27.25], [5.58, 5.58, 27.0], [0.82, 5.9, 27.4], [3.63, 5.74, 26.68], [1.6, 1.11, 27.1], [6.77, 0.87, 26.52], [4.12, 0.89, 27.6], [2.26, 3.38, 27.53], [5.32, 11.1, 6.72], [3.54, 11.68, 6.88], [7.09, 11.68, 6.88], [1.77, 12.28, 6.8], [5.31, 7.88, 7.85], [0.33, 10.01, 8.15], [3.21, 10.01, 8.16], [5.32, 9.8, 8.15], [6.76, 13.18, 8.36], [3.87, 13.18, 8.37], [1.77, 13.37, 8.4], [1.77, 15.29, 8.56], [5.32, 14.13, 8.79], [1.77, 9.29, 8.9], [5.32, 9.92, 10.12], [1.77, 12.77, 10.28], [5.32, 14.52, 10.5], [1.77, 9.52, 10.63], [5.32, 10.15, 11.86], [1.77, 13.15, 11.99], [5.32, 11.88, 12.15], [5.32, 13.81, 12.32], [0.34, 14.11, 12.43], [3.21, 14.11, 12.43], [1.77, 9.72, 12.56], [6.75, 9.4, 12.6], [3.89, 9.4, 12.6], [1.77, 11.64, 12.9], [5.32, 14.75, 14.03], [3.55, 7.79, 14.08], [0.0, 7.79, 14.08], [1.77, 8.55, 14.13], [5.32, 11.66, 15.26], [0.34, 13.9, 15.56], [3.2, 13.9, 15.56], [5.32, 13.58, 15.6], [6.75, 9.19, 15.73], [3.89, 9.19, 15.73], [1.77, 9.49, 15.84], [1.77, 11.42, 16.01], [5.32, 10.15, 16.17], [1.77, 13.15, 16.3], [5.32, 13.72, 17.54], [1.77, 8.89, 17.69], [5.32, 10.52, 17.88], [1.77, 13.4, 18.04], [5.32, 13.97, 19.27], [1.77, 9.25, 19.41], [5.32, 7.99, 19.57], [5.32, 9.92, 19.74], [0.34, 10.21, 19.85], [3.21, 10.21, 19.85], [1.77, 13.54, 19.98], [6.75, 13.22, 20.02], [3.89, 13.22, 20.02], [1.77, 7.74, 20.32], [5.32, 10.85, 21.45], [3.55, 11.62, 21.5], [0.0, 11.62, 21.5], [1.77, 12.38, 21.54], [5.32, 7.77, 22.68], [0.51, 9.87, 22.87], [3.32, 10.0, 23.25], [5.39, 9.69, 23.0], [6.66, 13.08, 23.35], [3.84, 13.08, 22.99], [1.68, 13.41, 23.12], [1.59, 15.27, 23.44], [5.18, 14.02, 23.64], [1.83, 9.25, 23.87], [5.83, 10.51, 24.77], [1.87, 12.59, 24.88], [4.71, 14.41, 25.32], [1.49, 9.64, 25.57], [5.27, 10.07, 26.37], [1.34, 13.12, 26.44], [4.63, 11.59, 27.18], [4.86, 13.77, 27.21], [6.73, 13.42, 26.53], [2.26, 14.56, 27.06], [1.55, 9.69, 27.5], [6.6, 9.38, 27.5], [4.07, 8.89, 26.09], [1.62, 11.77, 27.59], [3.13, 9.26, 41.28], [6.85, 5.38, 40.52], [0.77, 8.02, 39.49], [3.23, 7.4, 39.3], [0.35, 5.86, 37.95], [3.53, 9.49, 37.65], [2.54, 7.02, 36.85], [0.28, 7.76, 36.11], [6.37, 5.27, 35.36], [2.46, 8.92, 35.03], [6.72, 7.38, 33.67], [2.12, 6.82, 33.3], [3.13, 9.32, 32.58], [6.81, 5.49, 31.83], [0.65, 7.92, 30.84], [3.17, 7.43, 30.8], [0.15, 5.81, 29.33], [3.44, 9.43, 29.12], [4.54, 6.17, 41.28], [1.18, 2.29, 40.52], [2.19, 4.93, 39.49], [4.65, 4.31, 39.3], [1.76, 2.77, 37.95], [4.95, 6.4, 37.65], [3.95, 3.94, 36.85], [1.7, 4.67, 36.11], [0.7, 2.18, 35.36], [3.88, 5.83, 35.03], [1.05, 4.29, 33.67], [3.54, 3.73, 33.29], [4.54, 6.23, 32.59], [1.15, 2.43, 31.82], [2.09, 4.92, 30.77], [4.59, 4.35, 30.79], [1.64, 2.69, 29.35], [4.88, 6.48, 29.26], [5.96, 3.09, 41.28], [2.59, 14.65, 40.52], [3.6, 1.84, 39.49], [6.07, 1.22, 39.3], [3.18, 15.12, 37.95], [6.37, 3.31, 37.65], [5.37, 0.85, 36.85], [3.12, 1.58, 36.11], [2.12, 14.54, 35.36], [5.3, 2.74, 35.03], [2.48, 1.18, 33.64], [4.97, 0.63, 33.28], [5.96, 3.13, 32.57], [2.62, 14.77, 31.73], [3.52, 1.79, 30.78], [6.02, 1.25, 30.76], [3.18, 15.09, 29.12], [6.34, 3.4, 29.26], [0.29, 15.44, 41.28], [4.01, 11.56, 40.52], [5.02, 14.2, 39.49], [0.39, 13.57, 39.3], [4.6, 12.03, 37.95], [0.69, 0.22, 37.65], [6.79, 13.2, 36.85], [4.54, 13.93, 36.11], [3.53, 11.45, 35.36], [6.72, 15.09, 35.03], [3.89, 13.55, 33.64], [6.38, 13.0, 33.27], [0.32, 0.04, 32.56], [4.02, 11.67, 31.79], [4.98, 14.11, 30.65], [0.39, 13.61, 30.74], [4.56, 11.9, 29.26], [0.74, 0.32, 29.35], [1.71, 12.35, 41.28], [5.43, 8.47, 40.52], [6.44, 11.11, 39.49], [1.81, 10.48, 39.3], [6.02, 8.94, 37.95], [2.11, 12.58, 37.65], [1.12, 10.11, 36.85], [5.95, 10.84, 36.11], [4.95, 8.36, 35.36], [1.05, 12.01, 35.03], [5.31, 10.47, 33.66], [0.7, 9.9, 33.3], [1.73, 12.39, 32.56], [5.39, 8.59, 31.83], [6.38, 11.02, 30.76], [1.78, 10.46, 30.77], [5.88, 8.84, 29.34], [2.22, 12.59, 29.4]], "relaxed_positions_A": [[5.32, 3.38, 6.72], [3.54, 3.96, 6.88], [7.09, 3.96, 6.88], [1.77, 4.56, 6.8], [5.31, 0.16, 7.85], [0.33, 2.29, 8.15], [3.21, 2.29, 8.16], [5.32, 2.07, 8.15], [6.76, 5.46, 8.36], [3.87, 5.46, 8.37], [1.77, 5.65, 8.4], [1.77, 7.57, 8.56], [5.32, 6.41, 8.79], [1.77, 1.56, 8.9], [5.32, 2.2, 10.12], [1.77, 5.05, 10.28], [5.32, 6.8, 10.5], [1.77, 1.8, 10.63], [5.32, 2.43, 11.86], [1.77, 5.43, 11.99], [5.32, 4.16, 12.15], [5.32, 6.09, 12.32], [0.34, 6.39, 12.43], [3.21, 6.39, 12.43], [1.77, 1.99, 12.56], [6.75, 1.67, 12.6], [3.89, 1.67, 12.6], [1.77, 3.92, 12.9], [5.32, 7.02, 14.03], [3.55, 0.07, 14.08], [0.0, 0.07, 14.08], [1.77, 0.83, 14.13], [5.32, 3.94, 15.26], [0.34, 6.18, 15.56], [3.2, 6.18, 15.56], [5.32, 5.86, 15.6], [6.75, 1.47, 15.73], [3.89, 1.47, 15.73], [1.77, 1.77, 15.84], [1.77, 3.69, 16.01], [5.32, 2.43, 16.17], [1.77, 5.43, 16.3], [5.32, 6.0, 17.54], [1.77, 1.16, 17.69], [5.32, 2.8, 17.88], [1.77, 5.68, 18.04], [5.32, 6.25, 19.27], [1.77, 1.53, 19.41], [5.32, 0.27, 19.57], [5.32, 2.19, 19.74], [0.34, 2.49, 19.85], [3.21, 2.49, 19.85], [1.77, 5.82, 19.98], [6.75, 5.5, 20.02], [3.89, 5.5, 20.02], [1.77, 0.02, 20.32], [5.32, 3.13, 21.45], [3.55, 3.89, 21.5], [0.0, 3.89, 21.5], [1.77, 4.66, 21.54], [5.32, 0.04, 22.68], [0.22, 2.35, 23.2], [3.03, 2.25, 22.74], [5.26, 1.97, 22.99], [6.78, 5.33, 22.96], [3.96, 5.31, 23.35], [1.83, 5.55, 23.32], [1.87, 7.48, 23.58], [5.45, 6.28, 23.61], [1.73, 1.56, 23.71], [4.74, 1.86, 24.83], [1.59, 4.67, 25.06], [5.99, 6.67, 25.25], [2.11, 1.77, 25.41], [5.32, 1.22, 26.36], [2.37, 4.78, 26.66], [5.64, 2.74, 27.24], [5.84, 5.88, 26.98], [1.52, 5.97, 27.69], [4.02, 5.31, 26.4], [1.56, 0.92, 27.05], [6.92, 0.54, 26.11], [4.45, 0.27, 27.68], [2.42, 3.27, 27.6], [5.32, 11.1, 6.72], [3.54, 11.68, 6.88], [7.09, 11.68, 6.88], [1.77, 12.28, 6.8], [5.31, 7.88, 7.85], [0.33, 10.01, 8.15], [3.21, 10.01, 8.16], [5.32, 9.8, 8.15], [6.76, 13.18, 8.36], [3.87, 13.18, 8.37], [1.77, 13.37, 8.4], [1.77, 15.29, 8.56], [5.32, 14.13, 8.79], [1.77, 9.29, 8.9], [5.32, 9.92, 10.12], [1.77, 12.77, 10.28], [5.32, 14.52, 10.5], [1.77, 9.52, 10.63], [5.32, 10.15, 11.86], [1.77, 13.15, 11.99], [5.32, 11.88, 12.15], [5.32, 13.81, 12.32], [0.34, 14.11, 12.43], [3.21, 14.11, 12.43], [1.77, 9.72, 12.56], [6.75, 9.4, 12.6], [3.89, 9.4, 12.6], [1.77, 11.64, 12.9], [5.32, 14.75, 14.03], [3.55, 7.79, 14.08], [0.0, 7.79, 14.08], [1.77, 8.55, 14.13], [5.32, 11.66, 15.26], [0.34, 13.9, 15.56], [3.2, 13.9, 15.56], [5.32, 13.58, 15.6], [6.75, 9.19, 15.73], [3.89, 9.19, 15.73], [1.77, 9.49, 15.84], [1.77, 11.42, 16.01], [5.32, 10.15, 16.17], [1.77, 13.15, 16.3], [5.32, 13.72, 17.54], [1.77, 8.89, 17.69], [5.32, 10.52, 17.88], [1.77, 13.4, 18.04], [5.32, 13.97, 19.27], [1.77, 9.25, 19.41], [5.32, 7.99, 19.57], [5.32, 9.92, 19.74], [0.34, 10.21, 19.85], [3.21, 10.21, 19.85], [1.77, 13.54, 19.98], [6.75, 13.22, 20.02], [3.89, 13.22, 20.02], [1.77, 7.74, 20.32], [5.32, 10.85, 21.45], [3.55, 11.62, 21.5], [0.0, 11.62, 21.5], [1.77, 12.38, 21.54], [5.32, 7.77, 22.68], [0.48, 9.9, 22.84], [3.31, 9.98, 23.2], [5.4, 9.7, 23.04], [6.65, 13.08, 23.3], [3.83, 13.07, 23.0], [1.69, 13.4, 23.14], [1.63, 15.27, 23.43], [5.18, 14.02, 23.62], [1.81, 9.23, 23.81], [5.79, 10.32, 24.87], [1.78, 12.39, 24.79], [4.76, 14.47, 25.31], [1.53, 9.54, 25.52], [5.18, 9.86, 26.46], [1.26, 12.92, 26.37], [4.47, 11.44, 27.1], [4.85, 13.61, 27.28], [6.63, 13.16, 26.49], [2.22, 14.34, 26.92], [1.46, 9.5, 27.49], [6.62, 9.07, 27.39], [4.01, 8.66, 26.15], [1.62, 11.6, 27.53], [3.04, 9.0, 41.15], [6.76, 5.12, 40.4], [0.68, 7.76, 39.37], [3.14, 7.13, 39.18], [0.26, 5.59, 37.83], [3.44, 9.22, 37.52], [2.45, 6.76, 36.73], [0.2, 7.49, 35.99], [6.29, 5.0, 35.23], [2.38, 8.65, 34.9], [6.64, 7.11, 33.54], [2.03, 6.54, 33.18], [3.03, 9.03, 32.45], [6.74, 5.21, 31.71], [0.59, 7.67, 30.81], [3.11, 7.11, 30.67], [0.19, 5.53, 29.26], [3.38, 9.16, 29.08], [4.46, 5.91, 41.15], [1.09, 2.03, 40.4], [2.1, 4.67, 39.37], [4.56, 4.04, 39.18], [1.68, 2.5, 37.83], [4.86, 6.14, 37.52], [3.87, 3.67, 36.73], [1.61, 4.4, 35.99], [0.61, 1.92, 35.23], [3.8, 5.56, 34.9], [0.97, 4.02, 33.54], [3.45, 3.45, 33.19], [4.47, 5.94, 32.47], [1.05, 2.13, 31.73], [2.07, 4.58, 30.85], [4.55, 4.04, 30.65], [1.58, 2.38, 29.27], [4.94, 6.21, 29.25], [5.88, 2.82, 41.15], [2.51, 14.38, 40.4], [3.52, 1.58, 39.37], [5.98, 0.95, 39.18], [3.1, 14.86, 37.83], [6.28, 3.05, 37.52], [5.29, 0.58, 36.73], [3.03, 1.31, 35.99], [2.03, 14.27, 35.23], [5.22, 2.47, 34.9], [2.39, 0.92, 33.53], [4.87, 0.36, 33.17], [5.87, 2.86, 32.46], [2.5, 14.5, 31.66], [3.44, 1.52, 30.82], [5.93, 1.0, 30.64], [3.13, 14.83, 29.12], [6.29, 3.16, 28.99], [0.21, 15.17, 41.15], [3.93, 11.29, 40.4], [4.94, 13.93, 39.37], [0.31, 13.31, 39.18], [4.52, 11.77, 37.83], [0.61, -0.04, 37.52], [6.71, 12.94, 36.73], [4.45, 13.67, 35.99], [3.45, 11.18, 35.23], [6.63, 14.83, 34.9], [3.8, 13.29, 33.52], [6.29, 12.72, 33.17], [0.21, -0.24, 32.44], [3.92, 11.39, 31.7], [4.86, 13.82, 30.76], [0.28, 13.32, 30.62], [4.57, 11.61, 29.19], [0.68, 0.05, 29.27], [1.62, 12.09, 41.15], [5.35, 8.2, 40.4], [6.36, 10.84, 39.37], [1.73, 10.22, 39.18], [5.93, 8.68, 37.83], [2.03, 12.31, 37.52], [1.03, 9.85, 36.73], [5.87, 10.58, 35.99], [4.87, 8.09, 35.23], [0.96, 11.74, 34.9], [5.22, 10.2, 33.54], [0.61, 9.63, 33.19], [1.62, 12.12, 32.44], [5.31, 8.31, 31.74], [6.29, 10.73, 30.84], [1.71, 10.18, 30.62], [5.77, 8.63, 29.27], [2.21, 12.37, 29.32]], "largest_force_eV_per_A": 0.015}, "notes_on_the_results": {"warnings": ["The joined cell has rearranged, moving an atom of O in Zn₃Mo₂O₉ by 1.7 Å, and another search could end elsewhere.", "The crystals have begun to react or mix, and the values include that. These atoms have lost at least half of their shortest bonds to their own crystal, and are bonded to the other: 1 O of Zn₃Mo₂O₉ (from Zn to Ge), 1 Zn of Zn₃Mo₂O₉ (from O to Ge) and 1 O of Zn₃Mo₂O₉ (from Zn to Mo)."]}, "run_times": ["structure search with the learned potential PET-MAD and D3 (258 atoms): 1,950 s on 16 vCPUs (AMD EPYC).", "r²SCAN+rVV10 potentials and edges of a bulk crystal in our DFT code (28 atoms): 9 s on 16 vCPUs (AMD EPYC).", "HSE06 band edges of a bulk crystal in our DFT code (28 atoms): 12 s on 60 vCPUs (AMD EPYC).", "r²SCAN+rVV10 relaxation of a slab in our DFT code, 10 runs (90 to 258 atoms): 136 to 4,004 s each on 16 vCPUs (AMD EPYC, Intel Xeon).", "r²SCAN+rVV10 single point of a slab in our DFT code, 3 runs (258 atoms): 320 to 777 s each on 60 vCPUs (AMD EPYC, Intel Xeon).", "r²SCAN+rVV10 single point of a slab in our DFT code, 4 runs (90 to 168 atoms): 116 to 199 s each on 16 vCPUs (AMD EPYC)."]}